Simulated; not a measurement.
{"material": "amorphous Ge₃₁Si₂₀S₄₀.₂Se₈.₈", "family": "chalcogenide glasses", "design": {"Ge": 31, "As": 0, "Sb": 0, "Si": 20, "Ga": 0, "chalcogens": {"S": 82, "Se": 18}}, "nominal_atomic_percent": {"Ge": 31, "Si": 20, "S": 40.18, "Se": 8.82}, "method": "One small cell of this glass, which a learned potential quenched from the melt. r²SCAN-D3 in the DFT code relaxed the atoms without spin, in a cell whose volume the potential had set, and HSE06 was run on the result. A gap lies between a cell's highest filled and lowest empty levels at Γ. The gap without tail states leaves about four orbitals per hundred atoms out of each band. The formation energy is from the elements' crystals, with no correction. The quench is many orders of magnitude faster than any real melt's, and the glass has no hydrogen or pores, so a deposited film may be denser or lighter. This composition may crystallise or unmix when it is really melted. In tests r²SCAN-D3 lowered the potential's resting cells by 20 to 75 meV/atom, so the potential's structures are approximate.", "check_against_measurements": "None of these values has been checked against measurements.", "atoms_in_the_cell": {"Ge": 25, "S": 32, "Se": 7, "Si": 16}, "shows_crystalline_order": false, "formation_energy_ev_per_atom": -0.273, "r2scan_gap_ev": 0.905, "r2scan_gap_without_tail_states_ev": 1.589, "hse06_gap_ev": 1.26, "hse06_gap_without_tail_states_ev": 1.987, "relaxation": {"converged": true, "steps": 21, "energy_change_ev": -2.624, "largest_force_left_ev_per_angstrom": 0.052}, "structure_from_the_learned_potential": {"cubic_cell_side_angstrom": 13.164, "positions_angstrom": {"Ge": [[7.155, 9.3, 0.928], [1.565, 11.446, 1.955], [11.269, 4.124, 11.063], [5.654, 12.648, 2.614], [3.094, 12.505, 6.028], [2.487, 8.968, 12.413], [7.194, 11.634, 6.072], [8.505, 1.414, 7.866], [5.345, 13.04, 5.046], [7.819, 0.861, 2.213], [1.969, 0.646, 2.736], [11.706, 4.999, 2.178], [5.259, 10.184, 2.411], [5.905, 9.6, 6.728], [0.486, 1.92, 1.144], [1.751, 11.028, 4.544], [9.942, 1.284, 0.923], [0.455, 7.47, 12.413], [4.984, 12.059, 9.538], [5.058, 8.754, 4.528], [12.682, 5.178, 12.988], [7.034, 9.186, 9.224], [4.064, 1.037, 1.476], [2.53, 8.629, 4.751], [11.261, 12.348, 0.289]], "S": [[9.763, 1.134, 9.824], [10.375, 11.016, 11.788], [1.046, 2.578, 9.204], [12.366, 8.28, 10.682], [2.993, 4.812, 7.979], [8.736, 6.873, 2.786], [6.578, 9.952, 11.649], [12.705, 4.621, 6.662], [11.871, 2.107, 4.282], [4.095, 3.625, 11.117], [0.019, 0.382, 12.484], [1.841, 2.586, 5.623], [9.537, 7.535, 12.499], [12.251, 8.827, 0.796], [2.259, 7.928, 2.563], [10.151, 5.58, 9.609], [6.897, 3.011, 2.318], [3.797, 7.915, 10.885], [5.565, 2.146, 5.473], [6.624, 1.155, 11.651], [9.318, 8.935, 9.293], [5.54, 6.487, 4.3], [0.565, 4.974, 3.335], [8.645, 1.098, 4.355], [11.737, 8.095, 4.294], [9.465, 10.347, 3.749], [7.245, 3.439, 9.415], [5.901, 7.346, 0.531], [1.662, 10.795, 11.316], [8.145, 4.393, 5.404], [3.573, 0.128, 12.558], [8.508, 7.721, 5.904]], "Se": [[6.793, 6.703, 10.139], [7.303, 12.337, 8.415], [3.836, 10.722, 7.644], [4.391, 1.359, 8.578], [1.428, 3.715, 13.049], [9.282, 3.408, 12.549], [12.684, 11.417, 5.448]], "Si": [[3.079, 9.614, 1.517], [3.089, 3.157, 9.313], [1.298, 3.669, 7.382], [5.584, 2.38, 10.261], [12.45, 10.821, 1.769], [7.263, 2.719, 4.374], [11.058, 9.036, 12.14], [9.065, 7.174, 10.437], [0.126, 3.603, 4.858], [9.623, 8.251, 4.173], [8.304, 2.207, 10.861], [11.633, 10.208, 3.862], [1.756, 12.261, 12.823], [7.614, 6.308, 4.552], [11.563, 2.555, 2.181], [5.711, 8.032, 11.735]]}}, "structure_relaxed_by_dft": {"cubic_cell_side_angstrom": 13.164, "positions_angstrom": {"Ge": [[7.127, 9.421, 0.728], [1.634, 11.437, 1.929], [11.52, 4.265, 11.061], [4.976, 12.632, 2.466], [2.939, 12.593, 6.521], [2.343, 8.944, 12.493], [6.764, 12.387, 5.743], [8.956, 1.855, 7.877], [4.685, 0.198, 4.854], [7.556, 0.488, 2.055], [2.139, 0.615, 2.923], [11.561, 5.082, 2.477], [5.237, 10.13, 2.265], [6.334, 9.885, 6.237], [0.609, 1.902, 1.285], [1.864, 10.987, 4.821], [9.995, 1.213, 1.261], [0.302, 7.468, 12.651], [5.928, 11.588, 9.521], [4.993, 8.839, 4.399], [12.533, 5.164, 0.106], [7.277, 9.552, 8.619], [3.942, 1.341, 1.136], [2.492, 8.486, 4.847], [11.389, 12.394, 0.408]], "S": [[10.114, 1.093, 9.794], [10.438, 11.226, 11.874], [1.258, 2.284, 9.442], [12.369, 8.277, 10.768], [2.958, 4.659, 8.099], [8.58, 7.117, 2.71], [5.852, 10.245, 11.889], [12.58, 4.29, 7.014], [11.639, 1.978, 4.417], [4.398, 3.573, 11.168], [0.008, 0.387, 12.593], [1.668, 2.301, 5.853], [9.277, 7.932, 12.258], [11.95, 8.804, 0.868], [2.102, 7.879, 2.633], [10.008, 5.606, 9.722], [6.968, 2.742, 2.033], [3.516, 7.768, 10.936], [5.167, 2.427, 5.124], [6.932, 0.938, 11.671], [9.502, 9.071, 8.905], [5.482, 6.557, 4.356], [0.506, 4.663, 3.566], [8.226, 0.773, 4.411], [11.752, 8.068, 4.324], [9.472, 10.339, 3.974], [7.572, 3.347, 9.616], [6.059, 7.306, 0.244], [1.454, 10.692, 11.354], [8.11, 4.261, 5.016], [3.5, 0.115, 12.331], [8.656, 7.369, 5.917]], "Se": [[6.702, 7.332, 9.71], [7.906, 12.771, 7.812], [4.393, 10.662, 7.594], [4.646, 1.334, 8.676], [1.36, 3.751, 13.132], [9.646, 3.08, 12.705], [12.731, 11.478, 5.445]], "Si": [[3.008, 9.501, 1.603], [3.262, 3.021, 9.424], [1.258, 3.423, 7.613], [5.847, 2.242, 10.341], [12.51, 10.728, 1.835], [7.009, 2.623, 4.127], [11.006, 9.19, 12.084], [9.083, 7.419, 10.194], [13.118, 3.362, 5.106], [9.628, 8.207, 4.218], [8.666, 2.017, 10.956], [11.635, 10.186, 3.959], [1.774, 12.209, 12.805], [7.556, 6.271, 4.424], [11.655, 2.627, 2.34], [5.476, 8.197, 11.629]]}}, "run_times": ["a learned potential's quench at 0.5 K/ps in LAMMPS, 4 melts to a run, 4 runs (399 to 401 atoms): 8,189 to 8,534 s each on 4 vCPUs (AMD EPYC).", "a learned potential's quench of 6 small cells in LAMMPS (80 atoms): 407 s on 4 vCPUs (AMD EPYC).", "r²SCAN-D3 relaxation, 6 runs (79 to 81 atoms): 103 to 191 s each on 16 vCPUs (AMD EPYC).", "r²SCAN-D3 single point, 6 runs (79 to 81 atoms): 8 to 11 s each on 16 vCPUs (AMD EPYC).", "HSE06 single point, 6 runs (79 to 81 atoms): 21 to 38 s each on 16 vCPUs (AMD EPYC)."]}